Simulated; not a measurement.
{"formula": "Ba4In2Se2S5", "space_group": "P4/mbm", "property": "effective masses", "method": {"name": "r²SCAN+rVV10 without spin–orbit coupling or phonons, as the bare bands' conductivity masses, averaged over each edge's carriers at 300 K", "program": "The DFT code and BoltzTraP2 26.3.1", "known_error": "In our tests against HSE06 with spin–orbit coupling, r²SCAN's mean masses were 8% off for the electrons of 12 semiconductors and 13% off for the holes of nine, which were mostly too light."}, "notes": ["A carrier's mass is the harmonic mean over directions.", "The distance to the next band is the least at one k-point, among the states within 0.1 eV of the edge.", "Spin–orbit coupling on its heavy atoms can change the masses markedly.", "Coordinates of k are in the reciprocal axes of the conventional cell.", "The remaining notes are on the crystal's structure and ground state.", "The gap in r²SCAN+rVV10 is typically 20 to 30% too narrow, by our tests."], "values": {"electron_mass_mₑ": 0.42, "electron_masses_by_direction_mₑ": {"in the ab plane": 0.5, "along c": 0.32}, "electron_density_of_states_mass_mₑ": 0.4, "effective_density_of_conduction_states_at_300_K_per_cm3": 6.4e+18, "conduction_bottom_at": "Γ", "distance_to_the_next_conduction_band_eV": 0.23, "hole_mass_mₑ": 1.5, "hole_masses_by_direction_mₑ": {"in the ab plane": 1.1, "along c": 11}, "hole_density_of_states_mass_mₑ": 7.8, "effective_density_of_valence_states_at_300_K_per_cm3": 5.5e+20, "valence_top_at": "near k = (0.16, 0.16, 0)", "distance_to_the_next_valence_band_eV": 0.0}, "structure": {"cell": {"a": 8.26, "c": 10.847}, "sites": [["Ba", "4e", 0, 0, 0.2905], ["Ba", "4g", 0.1566, 0.6566, 0], ["In", "4f", 0, 0.5, 0.3464], ["Se", "4h", 0.1738, 0.6738, 0.5], ["S", "2a", 0, 0, 0], ["S", "8k", 0.3416, 0.8416, 0.2006]], "relaxed_in": "r²SCAN+rVV10", "starting_structure": "a guess, made by putting other elements into another crystal's structure, and relaxing or resizing it with learned potentials"}, "ground_state": {"method": "r²SCAN+rVV10", "program": "dft", "energy_above_hull_meV_per_atom": 0, "magnetic_order": "none"}, "notes_on_the_results": {"notes": ["The valence band comes within 0.02 eV of its top at Γ too."]}, "run_times": {"this_property": ["r²SCAN+rVV10 single point with band energies, 6 runs (26 atoms, 3×3×3 k-mesh): from 10 s (bands at 16 k-points) to 99 s (bands at 320 k-points) on 16 vCPUs (AMD EPYC), summing to 5.4 min.", "r²SCAN+rVV10 single point with band energies (26 atoms, 3×3×3 k-mesh, bands at 1 k-point): 17 s on 4 vCPUs (AMD EPYC).", "BoltzTraP2, band interpolation and Boltzmann transport (26 atoms, 10 bands, 570 irreducible k-points): 7 s on 4 vCPUs (AMD EPYC).", "Together these used 89 vCPU-minutes."]}}